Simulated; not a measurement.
{"formula": "FrCuScF6", "space_group": "Imma", "property": "Bader charges", "method": {"name": "r²SCAN, with Bader's analysis of the density", "program": "our DFT code", "known_error": "In our tests on over 100 crystals, our DFT code's and VASP's mean charges of an element differed by 0.01 e in the median, and by about 0.3 e at most, in perchlorates, where our DFT code's match a calculation with all the electrons."}, "notes": ["Sites are numbered by element in the order of the structure's list, and are given only where an element's atoms differ by 0.05 e or more.", "A Bader charge is not an oxidation state: in a salt it's usually smaller, and in an alloy it also counts how the atoms share the space.", "Our own script averages the atoms' charges, and gives any maximum of the density on a bond between two like atoms of a non-metal or metalloid to those atoms.", "The values leave out spin–orbit coupling.", "The remaining notes are on the crystal's structure and ground state.", "Nearly all the compounds of Fr from which the hull is built are copies of like elements' compounds, so a missing competing phase is likelier than usual.", "r²SCAN can choose the wrong magnetic order, or give one to a crystal that really has none."], "caution": "The crystal's structure or ground state is in some doubt; see the notes after the results.", "structure": {"cell": {"a": 7.195, "b": 7.713, "c": 10.841}, "sites": [["Fr", "4e", 0, 0.25, 0.6073], ["Cu", "4c", 0.25, 0.25, 0.25], ["Sc", "4a", 0, 0, 0], ["F", "4e", 0, 0.25, 0.3025], ["F", "4e", 0, 0.25, 0.9349], ["F", "16j", 0.2009, 0.0567, 0.1204]], "relaxed_in": "r²SCAN", "starting_structure": "a guess, made by putting other elements into another crystal's structure, with its cell estimated from like compounds, by learned potentials and a fit to DFT's volumes"}, "values": {"mean_charges_e": {"Fr": 0.96, "Cu": 1.46, "Sc": 2.24, "F": -0.78}, "charges_of_unlike_sites_e": {"F1": -0.72, "F2": -0.8, "F3": -0.79}, "mean_basin_volumes_Å3": {"Fr": 42.5, "Cu": 8.7, "Sc": 8.1, "F": 15.2}}, "ground_state": {"method": "r²SCAN", "program": "our DFT code", "energy_above_hull_meV_per_atom": 0, "magnetic_order": "antiferromagnetic"}, "notes_on_the_results": {"notes": ["The remaining notes are on the crystal's structure and ground state.", "Without a U, the gap in r²SCAN of a compound with moments on an open d shell can be several times too narrow."]}, "run_times": {"this_property": ["Our DFT code, r²SCAN single point with Bader charges (18 atoms, 128 k-points, spin-polarised): 44 s on 16 vCPUs (Intel Xeon)."]}}